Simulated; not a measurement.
{"material": "F-43m TiCoSb(100) on I-42m Cu₂ZnGeSe₄(001)", "family": "junctions of semiconductors and insulators", "design": {"substrate": "Cu2ZnGeSe4", "film": "TiCoSb", "fit": 1}, "method": "One abrupt interface between two stoichiometric slabs in vacuum, at 0 K, with the film strained to the substrate. Indices are on the axes of each space group's standard setting. Each crystal was relaxed beforehand in r²SCAN+rVV10 in VASP. The learned potential PET-MAD ranked its faces and endings, and with D3 chose the arrangement, and but for magnetic metals and some other magnets set the film's thinning and inner displacements and each slab's far face, which DFT holds as they are. r²SCAN+rVV10 in our DFT code (PAW, 480 eV, dipole correction) relaxed up to 6 Å on each side of the interface, and the same atoms of each slab alone, for up to three pairs of endings. The values are those of the pair with the highest work of separation less the cost of its two cuts, which is the potential's less what the bare slabs gain in DFT. Band edges are those of the unstrained bulk crystals in HSE06, plus any spin–orbit shift from r²SCAN in VASP, lined up by the atoms' potentials in each slab's middle, and followed to the interface along any field there.", "check_against_measurements": {"summary": "The valence offsets were compared with published measurements on 103 pairs, whatever face was measured, and the conduction offsets on 40, many of them derived from measured gaps. They were 0.91 and 0.93 eV off (root mean square). Half of the valence offsets were within 0.38 eV, but 19 missed by over 1 eV, and the worst by 3.9 eV. Sorted afterwards, those with a face that is said to be made neutral by a partly filled plane, or with a warning of a field, did no better than predicting no change, and those with a gap of over 6 eV were about 1.2 eV off. The work and the dipole are unchecked. About a fifth of the library was added after this comparison: most of its magnets, ordered alloys and semimetals, every crystal of over 24 atoms, and those with Pr, Nd or a noble gas.", "properties": {"valence offset": {"bar": "missed, with a mean error in a change of 0.92 eV, against a bar of 0.35 and 1.76 for predicting no change", "least_change_taken_as_resolved": "0.95 eV"}, "conduction offset": {"bar": "missed, with a mean error in a change of 0.70 eV, against a bar of 0.35 and 1.42 for predicting no change", "least_change_taken_as_resolved": "0.95 eV"}}}, "warnings": ["Nothing tests how far the two crystals would react in time, or whether this interface could be grown. Other faces, endings or oxygen contents can give very different values."], "caution": "Some of these results are doubtful; see the notes after them.", "substrate": {"formula": "Cu2ZnGeSe4", "space_group": "I-42m", "lattice_lengths_A": [5.562, 5.562, 11.136], "face": "(001)", "cells_in_the_ending": 1, "outer_planes_before_relaxing": "Cu, Se₂ at 1.3 Å, ZnGe at 2.8 Å (the cut goes through a plane of Cu₂, and leaves it partly filled, with Cu)", "on_the_relaxed_bare_face": "each element's outermost atom lies at a depth of 0.0 Å for Cu, 0.2 Å for Se, 1.6 Å for Zn and 1.7 Å for Ge", "hse06_gap_eV": 0.8, "r2scan_rvv10_gap_without_spin_orbit_coupling_eV": 0.11, "spin_orbit_coupling_included": true, "bare_ionisation_energy_eV": 5.18, "bare_electron_affinity_eV": 4.38}, "film": {"formula": "TiCoSb", "space_group": "F-43m", "lattice_lengths_A": [5.84, 5.84, 5.84], "face": "(100)", "cells_in_the_ending": 2, "outer_planes_before_relaxing": "Co, Ti₂Sb₂ at 1.5 Å, Co₂ at 2.9 Å", "on_the_relaxed_bare_face": "each element's outermost atom lies at a depth of 0.0 Å for Co, 1.1 Å for Sb and 1.4 Å for Ti", "note": "The lattice lengths are the unstrained crystal's, and the bare levels the strained film's.", "hse06_gap_eV": 1.4, "r2scan_rvv10_gap_without_spin_orbit_coupling_eV": 1.21, "spin_orbit_coupling_included": true, "bare_ionisation_energy_eV": 4.46, "bare_electron_affinity_eV": 3.06}, "fit": "2 cells of TiCoSb(100) on 1 of Cu₂ZnGeSe₄(001), with [001] along [100], in 30.9 Å² and 80 atoms; the film is strained by −4.8% and −4.8% in the plane and +2.8% along its normal", "values": {"valence_offset_eV": -0.12, "conduction_offset_eV": 0.49, "work_of_separation_J_per_m2": 2.36, "shortest_distance_across_A": 2.33, "interface_dipole_eV": -0.84, "alignment": "between types I and II, as the two valence edges are nearly level"}, "standard_errors": {}, "definitions": {"valence_offset_eV": "The film's valence edge less the substrate's.", "conduction_offset_eV": "The film's conduction edge less the substrate's.", "work_of_separation_J_per_m2": "The energy to part the interface into two relaxed slabs, with the film still strained.", "shortest_distance_across_A": "The shortest distance between an atom of the substrate and one of the film.", "interface_dipole_eV": "How far joining raises the film's levels against the substrate's, from where a common vacuum level puts them."}, "search": ["the learned potential PET-MAD, with D3's dispersion, relaxed 32 placings, and has a work of separation of 2.24 J/m² for this one", "Cu₂ZnGeSe₄ ends, before relaxing and in one cell of its face, in Cu, Se₂ at 1.3 Å, ZnGe at 2.8 Å (the cut goes through a plane of Cu₂, and leaves it partly filled, with Cu)", "TiCoSb(100) is made neutral by a partly filled outer plane, and ends, before relaxing and in 2 cells of its face, in Co, Ti₂Sb₂ at 1.5 Å, Co₂ at 2.9 Å"], "other_endings": [], "bonding": "shortest distance across 2.33 Å (Co–Se, the film's atom first); contacts within 1.17 times their covalent radii and 0.7 Å of both atoms' shortest: Co–Se 6.5 per nm² at 2.33 Å, Sb–Cu 6.5 per nm² at 2.60 Å, Ti–Cu 6.5 per nm² at 2.61 Å, Ti–Se 6.5 per nm² at 2.80 Å", "structure": {"cell_A": [[5.562, 0.0, 0.0], [0.0, 5.562, 0.0], [0.0, 0.0, 60.48]], "symbols": "Cu Se Se Zn Ge Se Se Cu Cu Se Se Zn Ge Se Se Cu Cu Se Se Zn Ge Se Se Cu Cu Se Se Zn Ge Se Se Cu Co Ti Sb Ti Sb Co Co Ti Sb Ti Sb Co Co Ti Sb Ti Sb Co Co Ti Sb Ti Sb Co Co Ti Sb Ti Sb Co Co Ti Sb Ti Sb Co Co Ti Sb Ti Sb Co Co Ti Sb Ti Sb Co", "substrate_atoms": 32, "positions_from_the_learned_potential_A": [[2.78, 0.02, 7.77], [1.17, 4.06, 7.96], [4.4, 1.51, 7.95], [2.78, 2.78, 9.37], [5.56, 5.56, 9.43], [4.18, 4.2, 10.86], [1.37, 1.36, 10.86], [5.56, 2.78, 12.21], [2.78, 5.56, 12.21], [4.14, 1.42, 13.55], [1.42, 4.14, 13.55], [5.56, 5.56, 14.99], [2.78, 2.78, 14.99], [1.42, 1.42, 16.43], [4.14, 4.14, 16.43], [2.78, 5.56, 17.77], [5.56, 2.78, 17.77], [1.36, 4.2, 19.12], [4.2, 1.36, 19.12], [2.78, 2.78, 20.56], [5.56, 5.56, 20.56], [4.2, 4.2, 22.0], [1.36, 1.36, 22.0], [0.0, 2.78, 23.32], [2.78, 5.56, 23.34], [4.16, 1.42, 24.7], [1.41, 4.14, 24.7], [5.56, 0.0, 26.07], [2.78, 2.78, 26.16], [1.43, 1.27, 27.65], [4.14, 4.29, 27.64], [0.01, 2.78, 28.74], [0.0, 2.78, 52.71], [1.25, 4.02, 51.28], [4.01, 4.35, 51.6], [4.33, 1.55, 51.29], [1.57, 1.22, 51.59], [0.01, 0.0, 49.93], [2.79, 2.78, 49.93], [1.4, 1.39, 48.48], [4.18, 1.39, 48.41], [4.18, 4.17, 48.48], [1.4, 4.17, 48.41], [0.01, 2.78, 46.95], [2.79, 0.0, 46.95], [1.4, 4.17, 45.45], [4.18, 4.17, 45.45], [4.18, 1.39, 45.45], [1.4, 1.39, 45.45], [0.01, 0.0, 43.95], [2.79, 2.78, 43.95], [1.4, 1.39, 42.45], [4.18, 1.39, 42.45], [4.18, 4.17, 42.45], [1.4, 4.17, 42.45], [0.01, 2.78, 40.94], [2.79, 0.0, 40.94], [1.4, 4.17, 39.44], [4.18, 4.17, 39.44], [4.18, 1.39, 39.44], [1.4, 1.39, 39.44], [0.01, 0.0, 37.94], [2.79, 2.78, 37.94], [1.4, 1.39, 36.44], [4.18, 1.39, 36.44], [4.18, 4.17, 36.44], [1.4, 4.17, 36.44], [0.01, 2.78, 34.94], [2.79, 0.0, 34.94], [1.4, 4.17, 33.45], [4.18, 4.17, 33.46], [4.18, 1.39, 33.45], [1.4, 1.39, 33.46], [0.01, 0.0, 31.96], [2.79, 2.78, 31.96], [1.42, 1.37, 30.5], [4.21, 1.42, 30.46], [4.16, 4.2, 30.5], [1.37, 4.14, 30.46], [2.79, 5.56, 29.06]], "relaxed_positions_A": [[2.78, 0.02, 7.77], [1.17, 4.06, 7.96], [4.4, 1.51, 7.95], [2.78, 2.78, 9.37], [5.56, 5.56, 9.43], [4.18, 4.2, 10.86], [1.37, 1.36, 10.86], [5.56, 2.78, 12.21], [2.78, 5.56, 12.21], [4.14, 1.42, 13.55], [1.42, 4.14, 13.55], [5.56, 5.56, 14.99], [2.78, 2.78, 14.99], [1.42, 1.42, 16.43], [4.14, 4.14, 16.43], [2.78, 5.56, 17.77], [5.56, 2.78, 17.77], [1.36, 4.2, 19.12], [4.2, 1.36, 19.12], [2.78, 2.78, 20.56], [5.56, 5.56, 20.56], [4.2, 4.2, 22.0], [1.36, 1.36, 22.0], [0.0, 2.78, 23.33], [2.78, 5.56, 23.34], [4.15, 1.42, 24.69], [1.41, 4.14, 24.69], [5.57, 0.0, 26.06], [2.78, 2.78, 26.19], [1.42, 1.24, 27.66], [4.15, 4.32, 27.66], [0.01, 2.78, 28.76], [-0.0, 2.78, 52.78], [1.24, 4.02, 51.35], [4.0, 4.35, 51.66], [4.32, 1.55, 51.35], [1.56, 1.22, 51.66], [0.01, 0.0, 50.0], [2.79, 2.78, 49.99], [1.39, 1.39, 48.55], [4.18, 1.39, 48.47], [4.18, 4.17, 48.54], [1.4, 4.17, 48.47], [0.01, 2.78, 47.01], [2.79, 0.0, 47.01], [1.4, 4.17, 45.51], [4.18, 4.17, 45.51], [4.18, 1.39, 45.51], [1.4, 1.39, 45.51], [0.01, 0.0, 44.01], [2.79, 2.78, 44.01], [1.4, 1.39, 42.51], [4.18, 1.39, 42.51], [4.18, 4.17, 42.51], [1.4, 4.17, 42.51], [0.01, 2.78, 41.01], [2.79, 0.0, 41.01], [1.4, 4.17, 39.51], [4.18, 4.17, 39.51], [4.18, 1.39, 39.51], [1.4, 1.39, 39.51], [0.01, 0.0, 38.01], [2.79, 2.78, 38.01], [1.4, 1.39, 36.51], [4.18, 1.39, 36.51], [4.18, 4.17, 36.51], [1.4, 4.17, 36.51], [0.01, 2.78, 35.0], [2.79, 0.0, 35.0], [1.4, 4.17, 33.5], [4.18, 4.17, 33.5], [4.18, 1.39, 33.5], [1.4, 1.39, 33.5], [0.01, 0.0, 31.99], [2.79, 2.78, 32.0], [1.41, 1.38, 30.46], [4.19, 1.4, 30.48], [4.16, 4.18, 30.46], [1.38, 4.16, 30.48], [2.79, 5.56, 29.08]], "largest_force_eV_per_A": 0.036}, "notes_on_the_results": {"known_limit": "Our DFT code often warns that a k-mesh, which is shifted off Γ, lacks the crystal's symmetry. For 107 bulk crystals with that warning, the HSE06 gaps were within 0.1 eV of VASP's. Its effect on the slabs is untested. ", "warnings": ["Cu₂ZnGeSe₄'s bare levels, and so the dipole, are those of its partly filled plane, and may be far from a real surface's. So may the line-up, where the crystals hardly bond.", "In the slab of TiCoSb, the elements' potentials have shifted from the bulk's by amounts that differ by 0.29 eV, and their mean places its edges.", "Alone, the slab of TiCoSb has states deep in its gap, as a face that isn't fully reconstructed does. Its bare levels, the dipole and the work may therefore be far from a real surface's, and so may the line-up where the crystals hardly bond.", "The joined cell has next to no gap in r²SCAN, so the offsets depend on how the states there are filled."]}, "run_times": ["structure search with the learned potential PET-MAD and D3 (80 atoms): 219 s on 16 vCPUs (AMD EPYC).", "r²SCAN+rVV10 potentials and edges of a bulk crystal in our DFT code, 2 runs (3 to 8 atoms): 9 to 10 s each on 16 vCPUs (Intel Xeon).", "HSE06 band edges of a bulk crystal in our DFT code, 2 runs (3 to 8 atoms): 9 to 12 s each on 16 vCPUs (AMD EPYC).", "r²SCAN+rVV10 relaxation of a slab in our DFT code, 3 runs (32 to 80 atoms): 51 to 562 s each on 16 vCPUs (AMD EPYC).", "r²SCAN+rVV10 single point of a slab in our DFT code, 3 runs (32 to 80 atoms): 23 to 297 s each on 16 vCPUs (AMD EPYC, Intel Xeon)."]}